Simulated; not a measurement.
{"series": "Adsorption of the chlorosilanes on Si(100)-(2×1), with one OH and one H on each dimer, and every OH on the same side of the row, beyond DFT", "what_changes": "the number of Cl", "about": "These values are gathered from the members' own records, and the series may have further members that aren't given here. A pair of members is compared in the methods that have both. The methods disagree on it if two put it in opposite orders, each by more than any stated margin, and it's otherwise too close to tell if one is within that margin. Signs are counted likewise. A percentage is null where the mean size is within the margin. Agreement between methods doesn't show that they're right.", "quantities": [{"quantity": "adsorption energy, in eV", "methods_and_checks": ["Plane-wave PAW DFT, with one adsorbate in a periodic slab's cell. A learned potential proposed the poses, r²SCAN+rVV10 relaxed the best, and the other functionals took its lowest structure, which they relaxed again on metals and left as it was elsewhere, so another form may be lower in them. Each value is for the lowest structure found in which the adsorbate stays whole, counted from the clean slab and the free adsorbate, and is negative for binding. A member that reacted in every start, or in effect in its lowest structure, is missing. Reactions weren't searched for and no barrier was calculated, so a member with no remark on a lower product may be only metastable too. Members can also differ in their cell, as each one's coverage shows, and unlike surfaces in their slab's thickness and in how fully they're ended. The methods beyond DFT are single points on r²SCAN+rVV10's structures. The RPA takes the whole slab and PBEsol's orbitals, and rSE adds renormalised single excitations. A CCSD(T)-corrected value is RPA+rSE's on the slab, or failing that r²SCAN+rVV10's, plus CCSD(T)'s difference from it on a capped cluster."], "members": [{"member": "SiH4", "note": "0.8 per nm²; no bond to the surface; counted from a metastable form of the clean slab; in r²SCAN+rVV10 its class is unchecked against measurements; in CCSD(T) its class is unchecked against measurements", "CCSD(T)-corrected": -0.25, "RPA+rSE": -0.28, "RPA": -0.18, "r²SCAN+rVV10": -0.26, "rev-vdW-DF2": -0.25, "RPBE-D3": -0.22, "HSE06-D3": -0.33, "ωB97M-V": -0.32}, {"member": "SiH2Cl2", "note": "0.8 per nm²; hydrogen-bonded; counted from a metastable form of the clean slab; in r²SCAN+rVV10 its class is unchecked against measurements; in CCSD(T) its class is unchecked against measurements", "CCSD(T)-corrected": -0.44, "RPA+rSE": -0.48, "RPA": -0.35, "r²SCAN+rVV10": -0.46, "rev-vdW-DF2": -0.45, "RPBE-D3": -0.41, "HSE06-D3": -0.56, "ωB97M-V": -0.52}, {"member": "SiCl4", "note": "0.8 per nm²; no bond to the surface; counted from a metastable form of the clean slab; in r²SCAN+rVV10 its class is unchecked against measurements; in CCSD(T) its class is unchecked against measurements", "CCSD(T)-corrected": -0.35, "RPA+rSE": -0.37, "RPA": -0.28, "r²SCAN+rVV10": -0.36, "rev-vdW-DF2": -0.34, "RPBE-D3": -0.35, "HSE06-D3": -0.46, "ωB97M-V": -0.42}], "agreement": {"margin": 0.05, "all methods": {"on_each_member's_sign": {"agree": 3, "disagree": 0}, "on_each_pair's_order": {"agree": 3, "disagree": 0}}, "RPA+rSE against CCSD(T)-corrected": {"on_each_member's_sign": {"agree": 3, "disagree": 0}, "on_each_pair's_order": {"agree": 3, "disagree": 0}, "mean_difference": -0.03, "mean_absolute_difference_as_percent_of_the_mean_size": 8.7, "mean_absolute_difference_in_changes_between_members_as_percent_of_their_mean_size": 10.5}, "RPA against CCSD(T)-corrected": {"on_each_member's_sign": {"agree": 3, "disagree": 0}, "on_each_pair's_order": {"agree": 3, "disagree": 0}, "mean_difference": 0.0767, "mean_absolute_difference_as_percent_of_the_mean_size": 22.1, "mean_absolute_difference_in_changes_between_members_as_percent_of_their_mean_size": 10.5}, "r²SCAN+rVV10 against CCSD(T)-corrected": {"on_each_member's_sign": {"agree": 3, "disagree": 0}, "on_each_pair's_order": {"agree": 3, "disagree": 0}, "mean_difference": -0.0133, "mean_absolute_difference_as_percent_of_the_mean_size": 3.8, "mean_absolute_difference_in_changes_between_members_as_percent_of_their_mean_size": 5.3}, "rev-vdW-DF2 against CCSD(T)-corrected": {"on_each_member's_sign": {"agree": 3, "disagree": 0}, "on_each_pair's_order": {"agree": 3, "disagree": 0}, "mean_difference": 0.0, "mean_absolute_difference_as_percent_of_the_mean_size": 1.9, "mean_absolute_difference_in_changes_between_members_as_percent_of_their_mean_size": 10.5}, "RPBE-D3 against CCSD(T)-corrected": {"on_each_member's_sign": {"agree": 3, "disagree": 0}, "on_each_pair's_order": {"agree": 3, "disagree": 0}, "mean_difference": 0.02, "mean_absolute_difference_as_percent_of_the_mean_size": 5.8, "mean_absolute_difference_in_changes_between_members_as_percent_of_their_mean_size": 15.8}, "HSE06-D3 against CCSD(T)-corrected": {"on_each_member's_sign": {"agree": 3, "disagree": 0}, "on_each_pair's_order": {"agree": 3, "disagree": 0}, "mean_difference": -0.103, "mean_absolute_difference_as_percent_of_the_mean_size": 29.8, "mean_absolute_difference_in_changes_between_members_as_percent_of_their_mean_size": 21.1}, "ωB97M-V against CCSD(T)-corrected": {"on_each_member's_sign": {"agree": 3, "disagree": 0}, "on_each_pair's_order": {"agree": 3, "disagree": 0}, "mean_difference": -0.0733, "mean_absolute_difference_as_percent_of_the_mean_size": 21.2, "mean_absolute_difference_in_changes_between_members_as_percent_of_their_mean_size": 5.3}}}]}